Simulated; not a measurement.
{"formula": "CaLuF5", "space_group": "C2/c", "property": "effective masses", "method": {"name": "r²SCAN without spin–orbit coupling or phonons, as the bare bands' conductivity masses, averaged over each edge's carriers at 300 K", "program": "The DFT code and BoltzTraP2 26.3.1", "known_error": "We have no test on bands as narrow as its holes', whose masses depend strongly on the functional, and whose real carriers often hop as small polarons, while in our tests the electrons' masses of 12 semiconductors were 8% off HSE06's."}, "notes": ["A carrier's mass is the harmonic mean over directions.", "The distance to the next band is the least at one k-point, among the states within 0.1 eV of the edge.", "Spin–orbit coupling on its heavy atoms can change the masses markedly.", "r²SCAN puts lutetium's filled 4f level too high, so it may form the valence top here or mix into it, where a real crystal's doesn't.", "Values are capped at 50 mₑ. A heavier mass is only rough, and the interpolation's noise can make it far too light.", "Coordinates of k are in the reciprocal axes of the conventional cell.", "The remaining notes are on the crystal's structure and ground state.", "r²SCAN puts Lu's filled 4f levels above fluorine's 2p band, so a fluoride's gap can be too narrow in r²SCAN. In our tests two Lu fluorides' gaps lay 1.2 to 1.3 eV under those with Y in place of Lu, against 0.2 to 0.3 in HSE06.", "The gap of a halide in r²SCAN is typically 25 to 35% too narrow, by our tests."], "caution": "Some of these results are doubtful; see the notes after them.", "values": {"electron_mass_mₑ": 0.75, "electron_masses_by_direction_mₑ": {"at 6° from c": 0.87, "across that direction": 0.7}, "electron_density_of_states_mass_mₑ": 0.72, "effective_density_of_conduction_states_at_300_K_per_cm3": 1.5e+19, "conduction_bottom_at": "Γ", "distance_to_the_next_conduction_band_eV": 0.7, "hole_mass_mₑ": 23, "hole_masses_by_direction_mₑ": {"at 19° from [101]": 11, "at 3° from [10−1]": 37, "along b": "over 50"}, "hole_density_of_states_mass_mₑ": 21, "effective_density_of_valence_states_at_300_K_per_cm3": 2.4e+21, "valence_top_at": "Γ", "distance_to_the_next_valence_band_eV": 0.0}, "structure": {"cell": {"a": 4.164, "b": 15.061, "c": 5.478, "beta": 94.04}, "sites": [["Ca", "4e", 0, 0.1789, 0.25], ["Lu", "4e", 0, 0.4226, 0.25], ["F", "4e", 0, 0.8737, 0.25], ["F", "8f", 0.0031, 0.3068, -0.0028], ["F", "8f", 0.2393, 0.4593, 0.6092]], "relaxed_in": "r²SCAN", "starting_structure": "a guess, made by putting other elements into a structure that a learned potential had relaxed, and scaling its cell"}, "ground_state": {"method": "r²SCAN", "program": "dft", "energy_above_hull_meV_per_atom": 29, "magnetic_order": "none"}, "notes_on_the_results": {"notes": ["Holes, whose edge lies at Γ: 10.9 mₑ at 19° from [101], 37.0 at 3° from [10−1] and 89 along b, with a harmonic mean of 23.0. Their density-of-states mass, with all bands and valleys, is 20.8 mₑ. At the edge's own wavevector, the next band lies 0.10 eV lower. Among the states within 0.1 eV of the edge, that vertical distance falls to zero.", "With spin–orbit coupling the valence top is at a point near k = (0.42, 0.92, −0.25), so the holes' masses may differ from these."]}, "run_times": {"this_property": ["r²SCAN single point with band energies, 5 runs (14 atoms, 60 k-points): from 5 s (bands at 267 k-points) to 27 s (bands at 320 k-points) on 16 vCPUs, summing to 62 s.", "BoltzTraP2, band interpolation and Boltzmann transport (14 atoms, 16 bands, 483 irreducible k-points): 11 s on 4 vCPUs (AMD EPYC).", "Together these used 17 vCPU-minutes."]}}